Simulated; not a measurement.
{"series": "Local modes of Mo_W–H_i(0) across hosts", "what_changes": "the host", "about": "These values are gathered from the members' own records, and the series may have further members that aren't given here. A pair of members is compared in the methods that have both. The methods disagree on it if two put it in opposite orders, each by more than any stated margin, and it's otherwise too close to tell if one is within that margin. Signs are counted likewise. A percentage is null where the mean size is within the margin. Agreement between methods doesn't show that they're right.", "quantities": [{"quantity": "the harmonic wavenumber of the highest local vibrational mode of the defect's light atoms and their neighbours, in cm⁻¹", "methods_and_checks": ["Plane-wave PAW DFT in VASP, by finite displacements, in cells of 64 to 224 sites. Each method relaxes the defect itself, on one fixed lattice. A mode counts as local only outside the host's phonon bands, so a defect with none may still vibrate faster than one whose mode lies in a gap between them. Another method's value is for the mode that is highest in r²SCAN, though it may not be that method's own highest. It's r²SCAN's value times their ratio, which may be from a smaller cell or fewer k-points. A small v is a vacancy. For modes of H, r²SCAN passed a check against 43 measured lines, mostly stretches, in Si, Ge, III–V and II–VI compounds and oxides. Taking the anharmonic fundamental where one is given, it was 3.3% off on average and 12% at worst, and its changes between defects in one host were 15% off, with the right sign in all 61 that were over 3%. Ten of those stretches have only a harmonic value, which was 5% too high on average. With the same anharmonic shifts, HSE06 was about 4% off (mostly too high), PBEsol 6% (mostly too low) and RPBE 3%."], "members": [{"member": "bulk 2H-WSe₂", "note": "In r²SCAN it lies 324% above the host's phonon bands. The light atom with the largest share is H (100%), which is nearest to W at 1.85 Å and W at 1.85 Å.", "r²SCAN": 1327.0, "HSE06": 1378.0, "RPBE": 1284.0}, {"member": "bulk 2H-WS₂", "note": "In r²SCAN it lies 351% above the host's phonon bands. The light atom with the largest share is H (98%), which is nearest to S at 1.40 Å.", "r²SCAN": 2026.0, "HSE06": 2176.0, "PBEsol": 1715.0, "RPBE": 1900.0}], "agreement": {"margin": 10.0, "all methods": {"on_each_member's_sign": {"agree": 2, "disagree": 0}, "on_each_pair's_order": {"agree": 1, "disagree": 0}}, "HSE06 against r²SCAN": {"on_each_member's_sign": {"agree": 2, "disagree": 0}, "on_each_pair's_order": {"agree": 1, "disagree": 0}, "mean_difference": 100.0, "mean_absolute_difference_as_percent_of_the_mean_size": 6.0, "mean_absolute_difference_in_changes_between_members_as_percent_of_their_mean_size": 14.2}, "RPBE against r²SCAN": {"on_each_member's_sign": {"agree": 2, "disagree": 0}, "on_each_pair's_order": {"agree": 1, "disagree": 0}, "mean_difference": -84.5, "mean_absolute_difference_as_percent_of_the_mean_size": 5.0, "mean_absolute_difference_in_changes_between_members_as_percent_of_their_mean_size": 11.9}}}]}